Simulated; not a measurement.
{"formula": "Y4Rh", "space_group": "Pm", "property": "plasma frequency and Fermi velocity", "method": {"name": "r²SCAN", "program": "The DFT code and BoltzTraP2 26.3.1", "known_error": "In our tests on 28 metals, its plasma frequencies missed the measured ones by 13% in the median and were mostly too high, most of all in the magnets Fe and FeSn, at 1.7 and 2.6 times the measured."}, "notes": ["BoltzTraP2 interpolated the bands from 2715 irreducible k-points. The sums over the Fermi surface are at 300 K, without spin–orbit coupling. The plasma frequency is Drude's, unscreened. All electrons are taken to have one mean free path λ, which isn't calculated. Correlations that make electrons heavier are left out.", "These are the figures of the magnetic order that is given, and can change much with that order."], "caution": "The crystal's structure or ground state is in some doubt; see the notes after the results.", "values": {"plasma_frequency_eV": 1.25, "rms_fermi_velocity_1e5_m_per_s": 1.39, "resistivity_times_mean_free_path_1e-16_ohm_m2": 47.9, "lowest_plasma_frequency_eV": 1.13, "highest_plasma_frequency_eV": 1.44, "resistivity_times_mean_free_path_along_best_axis_1e-16_ohm_m2": 36.8, "resistivity_times_mean_free_path_along_worst_axis_1e-16_ohm_m2": 58.4, "spin_polarisation_of_current_percent": -14}, "structure": {"cell": {"a": 6.372, "b": 9.659, "c": 7.073, "beta": 90.05}, "sites": [["Y", "1a", 0, 0, 0], ["Y", "1a", 0.2124, 0, 0.4984], ["Y", "1b", 0.502, 0.5, 0.57], ["Y", "1b", 0.7012, 0.5, 0.0828], ["Y", "2c", 0.0169, 0.3136, 0.7111], ["Y", "2c", 0.1817, 0.3176, 0.2131], ["Y", "2c", 0.5335, 0.1787, 0.8619], ["Y", "2c", 0.6787, 0.1855, 0.3609], ["Rh", "1a", 0.4099, 0, 0.1565], ["Rh", "1a", 0.8045, 0, 0.6544], ["Rh", "1b", 0.9169, 0.5, 0.4193]], "relaxed_in": "r²SCAN", "starting_structure": "a guess, made by putting other elements into another crystal's structure, and relaxing or resizing it with learned potentials"}, "ground_state": {"method": "r²SCAN", "program": "dft", "energy_above_hull_meV_per_atom": 27, "magnetic_order": "ferromagnetic"}, "notes_on_the_results": {"notes": ["The plasma frequency is 1.44 eV at 6° from the normal to the bc plane, 1.16 along b and 1.13 at 6° from c, with a root mean square of 1.25.", "The resistivity times λ is 36.8 × 10⁻¹⁶ Ω m² at 10° from the normal to the bc plane, 54.6 along b and 58.4 at 10° from c, with a harmonic mean of 47.9.", "The mean plasma frequency is 0.82 eV for the majority spin and 0.95 eV for the minority spin, which add in squares. In these sums the two spins have 0.45 and 0.45 states per eV and atom, with root-mean-square velocities of 1.28 and 1.49 × 10⁵ m/s. With one relaxation time, the current's spin polarisation is 14%, in favour of the minority spin.", "The remaining notes are on the crystal's structure and ground state.", "DFT often gives a metal weak moments that the real one lacks, so this one's may not be real."]}, "run_times": {"this_property": ["r²SCAN single point with band energies, 15 runs (15 atoms, 224 k-points, spin-polarised): from 3.0 min (bands at 150 k-points) to 6.1 min (bands at 320 k-points) on 16 vCPUs (AMD EPYC), summing to 59 min.", "BoltzTraP2, band interpolation and Boltzmann transport, 5 runs (15 atoms): from 3 s (22 bands, 62 irreducible k-points) to 36 s (23 bands, 2,715 irreducible k-points) on 4 vCPUs (AMD EPYC), summing to 53 s.", "Together these used 16 vCPU-hours."]}}